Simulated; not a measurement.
{"reaction": "RuOF4 + SiCl2 → RuO(SiCl2F)F3", "what": "Insertion in the gas: SiCl2 inserts into the Ru–F bond.", "about": "One reaction of two uncharged molecules in the gas. The first is a precursor for atomic layer or chemical vapour deposition, a fragment of one or the product of its earlier exchanges, and the other a co-reactant, etchant, by-product or radical that it may meet. Such reactions run where doses overlap, and are only analogues of those on a surface. The reaction was listed by rule, so the same pair may react faster in another way, and its molecules may never have been made. Each is taken as a monomer, though some, such as BH3 and many of Al's, dimerise. Formulas show which atoms are joined, and no multiple bonds.", "method": {"program": "PySCF 2.15.1, in Gaussian basis sets with density fitting. Elements beyond Kr have scalar-relativistic core potentials, and lighter ones no relativity.", "search": "The learned potential OrbMol-v2 searched each molecule's shapes, conformers and spins. It sought the path from random guesses with the bonds half made, and by drawing the free molecules together, and followed each saddle down on both sides. Isomers of one complex are taken to interconvert freely.", "structures": "The lowest few forms of each molecule and the lowest path's saddles were relaxed in ωB97X-D3(BJ), in def2-TZVP with def2-SVP on C and H. So were that path's intermediates, and the reactants' complex and the deepest one where the potential binds them by over 34 kJ/mol, in one whole spin. That functional also gave the harmonic vibrations (by finite differences), the dipoles, the Mayer bond orders and the Hirshfeld charges, whose free atoms are spherical, spin-restricted Hartree–Fock ones. A structure that is marked as repeated is ωB97X-V's instead, as are its vibrations.", "energies": "Single points on those structures in def2-TZVPD, with no counterpoise correction. ωB97M-V is the main method, and each molecule has the spin that is lowest in it. Open shells are unrestricted, and so is a singlet saddle, pair's complex or molecule with a partly filled d shell, where ωB97X-D3(BJ) finds that lower. Those states were tested for stability only in that functional, from which the others start. The d⁰ molecules of Cr, Ru and Os were tested too, unless a doubt says otherwise, but are taken as open shells only where all four functionals prefer that by 8 kJ/mol or more, since exact exchange favours it. Other singlet molecules are restricted and untested. r²SCAN has no exact exchange, and usually puts barriers too low. Spin–orbit coupling is left out, but for the levels of free O, OH and halogen atoms, which are from separate first-order PBE0 runs in our DFT code.", "CCSD(T)": "On restricted Hartree–Fock orbitals with a frozen core, in def2-TZVPP, plus MP2's change on going to def2-QZVPP. It isn't extrapolated to a complete basis. Transition metals' outer s and p shells, and the d shells of Ga to Br and In to I, are correlated in these valence bases with no counterpoise correction, which overbinds their saddles and complexes (by up to 26 kJ/mol, or 39%, in a few tests in MP2).", "thermal_terms": "Ideal gases at 1 bar, of rigid rotors with unscaled harmonic vibrations, each in one conformer. The entropy of modes under about 100 cm⁻¹ is damped by Grimme's formula. All the methods share these terms."}, "known_errors": ["Against measurements on small molecules, ωB97M-V missed three of our five marks. Its reaction enthalpies are off by 7 kJ/mol on average (8%) in 27 cases with no transition metal, which passed, and by 20 (24%) in 14 with one, which missed. Its 16 rates of abstraction are off threefold on average, which passed. Its 12 other rates are off twentyfold, and their changes between like cases by 106%, which missed. The worst are its only two of transition metals: Ti(NMe2)4 with NH3 is ten million times too slow, for no known reason, and Fe(CO)4 with H2, which changes spin, 20,000 times too fast. Its 20 activation energies are off by 7 kJ/mol (42%), which missed. In that order CCSD(T), which lacks that Ti case, is off by 6%, 16%, elevenfold, eightfold and 21%. Four more cases have no calculated rate. Nearly all the rates are of silanes and germanes, and none is of Mo, W, Ru, Rh or Ir, nor of an exchange between centres, a silylation, an addition to an oxo or a transfer of O.", "In 47 random cases with a rate, most of them small, a separate search from other random starts gave one over ten times higher in 1 (2%), by 300,000 times, and over ten times lower in 2.", "DFT refines only the potential's lowest saddle for a stage, unless that fails. "], "molecules": {"RuOF4": {"spin": "singlet", "other_spins_over_it_kJ_mol": {"triplet": {"ωB97M-V": 39.7, "PW6B95-D3(BJ)": 29.9, "PBE0-D3(BJ)": 22.1, "r²SCAN-D4": 12.0}}, "reacting_bonds": ["Ru–F 1.83 Å, order 0.83"], "charges_e": ["Ru +1.00"], "dipole_D": 2.36, "symmetry_number": 4}, "SiCl2": {"spin": "singlet", "dipole_D": 0.89, "symmetry_number": 2}, "RuO(SiCl2F)F3": {"spin": "singlet", "reacting_bonds": ["Ru–Si 2.40 Å, order 0.81", "Si–F 1.57 Å, order 1.22"], "charges_e": ["Ru +0.76", "Si +0.35"], "dipole_D": 2.83, "symmetry_number": 1}}, "the_parted_bond_in_the_product": "Ru–F 3.26 Å, order 0.00", "reaction_enthalpy_at_298_K_kJ_mol": {"ωB97M-V": -366.6, "PW6B95-D3(BJ)": -363.3, "PBE0-D3(BJ)": -366.0, "r²SCAN-D4": -356.0, "CCSD(T)": -375.9, "range": "19.9 kJ/mol, 5% of their mean size", "signs": "agree"}, "of_which_zero_point_kJ_mol": 5.5, "reaction_entropy_at_298_K_J_mol_K": -154.0, "ωB97M-V_reaction_free_energy_at_1_bar_kJ_mol": {"100 °C": -308.3, "200 °C": -291.8, "300 °C": -275.4, "400 °C": -259.0}, "paths": [{"whole_spin": "singlet", "tries": 192, "path": "The lowest found, which DFT didn't confirm whole, so it has no rate. A lower one may exist.", "stages": [{"repeated": "So it was repeated in ωB97X-V, which gave any structure and vibrations here.", "no_saddle_in_DFT": "The potential has one between the reactants' complex and the product. DFT converged one from it, but its descents didn't reach those minima.", "electronic_energy_of_the_potentials_saddle_over_the_free_reactants_kJ_mol": {"ωB97M-V": -2.7, "PW6B95-D3(BJ)": -4.8, "PBE0-D3(BJ)": -5.4, "r²SCAN-D4": -11.7, "range": "9.0 kJ/mol, of values near zero", "signs": "agree"}}]}], "doubts": ["Some of these results are doubtful; see the notes after them."], "notes_on_the_results": {"doubts": ["In ωB97X-D3(BJ) RuO(SiCl2F)F3 has a singlet form at least 159 kJ/mol lower, in which a new F–Si bond has formed and a ligand has left the Ru, so it may not last."]}, "run_times": ["search over shapes, conformers and spins, with the learned potential OrbMol-v2, 3 runs (3 to 9 atoms): 10 to 37 s each on 4 vCPUs (AMD EPYC).", "ωB97X-D3(BJ) relaxations and vibrations, and single points in four functionals, in PySCF, 2 runs (6 to 9 atoms): 2,398 to 3,253 s each on 16 vCPUs (AMD EPYC, Intel Xeon).", "ωB97X-D3(BJ) relaxations and vibrations, and single points in four functionals, in PySCF (3 atoms): 74 s on 4 vCPUs (AMD EPYC).", "search for a reaction's path, with the learned potential OrbMol-v2, 2 runs (9 atoms): 170 to 301 s each on 16 vCPUs (AMD EPYC).", "ωB97X-D3(BJ) saddle search and vibrations, and single points in four functionals, in PySCF (9 atoms): 6,174 s on 16 vCPUs (Intel Xeon).", "ωB97X-V saddle search and vibrations, and single points in four functionals, in PySCF (9 atoms): 8,450 s on 32 vCPUs (AMD EPYC).", "ωB97X-D3(BJ) relaxation of a complex, in PySCF (9 atoms): 1,954 s on 16 vCPUs (AMD EPYC).", "CCSD(T) in a triple-zeta basis, and MP2 in that and a quadruple-zeta one, in PySCF (6 atoms): 455 s on 8 vCPUs (Intel Xeon).", "CCSD(T) in a triple-zeta basis, and MP2 in that and a quadruple-zeta one, in PySCF (3 atoms): 32 s on 4 vCPUs (AMD EPYC).", "CCSD(T) in a triple-zeta basis, and MP2 in that and a quadruple-zeta one, in PySCF (9 atoms): 4,035 s on 16 vCPUs (AMD EPYC)."]}